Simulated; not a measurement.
{"formula": "ScHfIr6", "space_group": "P4/mmm", "property": "plasma frequency and Fermi velocity", "method": {"name": "r²SCAN", "program": "The DFT code and BoltzTraP2 26.3.1", "known_error": "In our tests on 28 metals, its plasma frequencies missed the measured ones by 13% in the median and were mostly too high, most of all in the magnets Fe and FeSn, at 1.7 and 2.6 times the measured."}, "notes": ["BoltzTraP2 interpolated the bands from 2652 irreducible k-points. The sums over the Fermi surface are at 300 K, without spin–orbit coupling. The plasma frequency is Drude's, unscreened. All electrons are taken to have one mean free path λ, which isn't calculated. Correlations that make electrons heavier are left out."], "structure": {"cell": {"a": 5.56, "c": 3.929}, "sites": [["Sc", "1a", 0, 0, 0], ["Hf", "1c", 0.5, 0.5, 0], ["Ir", "2f", 0, 0.5, 0], ["Ir", "4k", 0.2491, 0.2491, 0.5]], "relaxed_in": "r²SCAN", "starting_structure": "a guess, made by putting other elements into another crystal's structure, and relaxing or resizing it with learned potentials"}, "values": {"plasma_frequency_eV": 5.73, "rms_fermi_velocity_1e5_m_per_s": 4.29, "resistivity_times_mean_free_path_1e-16_ohm_m2": 7.49, "lowest_plasma_frequency_eV": 5.7, "highest_plasma_frequency_eV": 5.79, "resistivity_times_mean_free_path_along_best_axis_1e-16_ohm_m2": 7.12, "resistivity_times_mean_free_path_along_worst_axis_1e-16_ohm_m2": 7.69}, "ground_state": {"method": "r²SCAN", "program": "dft", "energy_above_hull_meV_per_atom": 8, "magnetic_order": "none"}, "notes_on_the_results": {"notes": ["The plasma frequency is 5.70 eV in the ab plane and 5.79 along c, with a root mean square of 5.73. On their own k-mesh, these sums have 1.03 states per eV and atom at the Fermi level.", "The resistivity times λ is 7.69 × 10⁻¹⁶ Ω m² in the ab plane and 7.12 along c, with a harmonic mean of 7.49."]}, "run_times": {"this_property": ["r²SCAN single point with band energies, 2 runs (8 atoms, 350 k-points): 16 s (bands at 70 k-points) and 25 s (bands at 180 k-points) on 4 vCPUs (AMD EPYC).", "r²SCAN single point with band energies, 9 runs (8 atoms, 350 k-points): from 12 s (bands at 320 k-points) to 22 s (bands at 1,035 k-points) on 16 vCPUs (AMD EPYC), summing to 2.2 min.", "BoltzTraP2, band interpolation and Boltzmann transport, 5 runs (8 atoms, 9 bands): from 7 s (70 irreducible k-points) to 70 s (2,652 irreducible k-points) on 4 vCPUs (AMD EPYC), summing to 2.1 min.", "Together these used 46 vCPU-minutes."]}}